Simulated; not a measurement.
{"property": "segregation of a dopant, solute or vacancy to a planar fault", "host": "SiC", "host_structure": "zinc-blende", "fault": "extrinsic stacking fault on (1 1 1)", "guest": "Al on a site of Si, at a charge of −1", "series": ["Guests on sites of Si at the extrinsic stacking fault on (1 1 1) in zinc-blende SiC"], "definition": "A segregation energy is that of the cell with the guest at a site, less that with it at the reference, 11.6 Å from the fault's middle. A negative one means that the fault binds the guest. The cell has a uniform background of opposite charge, and no free carriers. The record is for this charge alone, which needn't be the stable one. The fault is polar: in r²SCAN an electron's potential energy steps by +0.253 eV across it, as the height rises towards the cation face. So a negative guest lies 0.253 eV higher anywhere above the fault, until free carriers screen the step. Its energies are shifted to count from the crystal on the other side, with the repeated cell's own field taken out. Every method takes r²SCAN's step, so they agree more than they otherwise would.", "method": "r²SCAN, with plane waves and PAW, in a fixed periodic cell of 240 sites, in which the faults lie 25 Å apart and the guest 10.7 Å from its images. The learned potential PET-MAD, which knows no charge, relaxed 24 starts, with the guest or its neighbours pushed off each site. r²SCAN relaxed every atom, from each ideal site, shaken and without symmetry. The plane waves faded out smoothly about a cutoff of 390 eV, with Gaussian smearing of 0.01 eV, and energies are taken to zero width. The k-mesh was 2×2×1, shifted off Γ. The DFT code's search for lower electronic states ran on each final structure, and included magnetic ones. HSE06 and PBEsol repeated the main sites as single points on r²SCAN's structures, at 390 and 390 eV. The structures were scaled by 1.000 for PBEsol, which brings the pure host to that functional's own volume. There is no spin–orbit coupling, and no vibration or temperature. Neighbours are listed out to 2.30 Å, or to 1.22 times the nearest one's distance if that is more.", "known_errors": "No segregation energy has been checked against a measurement. Wider or longer cells moved ten guests' energies by 0.003 eV (3%) on average, and at most by 0.019. A search with about three times the starts, and harder shakes, changed one of 32 cases drawn at random by over 0.01 eV: an interstitial H, by 0.08. None of those guests had a lone pair.", "segregation_energy_on_the_site_nearest_the_fault's_middle_eV": {"r2SCAN": 0.051, "HSE06": 0.051, "PBEsol": 0.056}, "agreement": "The methods agree on the sign. They span 0.005, or 9% of their mean size.", "lowest_site_near_the_fault": {"height_ang": -3.47, "segregation_energy_eV": {"r2SCAN": -0.017, "HSE06": -0.022, "PBEsol": -0.019}}, "sites": [{"height_ang": -0.95, "segregation_energy_eV": {"r2SCAN": 0.051, "HSE06": 0.051, "PBEsol": 0.056}, "r2SCAN": {"without_the_guest": {"stacking": "cubic", "neighbours_ang": "4 C at 1.885", "bader_charge_e": 2.9}, "neighbours_ang": "3 C at 1.975, 1 C at 1.983", "move_off_the_site_ang": 0.01, "bader_charge_e": 2.41, "gap_on_a_mesh_that_misses_the_band_edges_eV": 1.94}}, {"height_ang": 1.57, "segregation_energy_eV": {"r2SCAN": 0.108, "HSE06": 0.107, "PBEsol": 0.105}, "r2SCAN": {"without_the_guest": {"stacking": "hexagonal", "neighbours_ang": "3 C at 1.888, 1 C at 1.893", "bader_charge_e": 2.88}, "neighbours_ang": "3 C at 1.975, 1 C at 1.981", "move_off_the_site_ang": 0.0, "bader_charge_e": 2.4, "gap_on_a_mesh_that_misses_the_band_edges_eV": 1.89}}, {"height_ang": -3.47, "segregation_energy_eV": {"r2SCAN": -0.017, "HSE06": -0.022, "PBEsol": -0.019}, "r2SCAN": {"without_the_guest": {"stacking": "hexagonal", "neighbours_ang": "3 C at 1.888, 1 C at 1.893", "bader_charge_e": 2.88}, "neighbours_ang": "3 C at 1.975, 1 C at 1.982", "move_off_the_site_ang": 0.0, "bader_charge_e": 2.4, "gap_on_a_mesh_that_misses_the_band_edges_eV": 2.01}}, {"height_ang": 4.09, "segregation_energy_eV": {"r2SCAN": 0.188}, "r2SCAN": {"without_the_guest": {"stacking": "cubic", "neighbours_ang": "4 C at 1.885", "bader_charge_e": 2.9}, "neighbours_ang": "3 C at 1.976, 1 C at 1.982", "move_off_the_site_ang": 0.01, "bader_charge_e": 2.41, "gap_on_a_mesh_that_misses_the_band_edges_eV": 1.87}}, {"height_ang": -11.01, "segregation_energy_eV": {"r2SCAN": -0.001}, "r2SCAN": {"without_the_guest": {"stacking": "cubic", "neighbours_ang": "4 C at 1.886", "bader_charge_e": 2.89}, "neighbours_ang": "3 C at 1.973, 1 C at 1.980", "move_off_the_site_ang": 0.0, "bader_charge_e": 2.4, "gap_on_a_mesh_that_misses_the_band_edges_eV": 2.17}}, {"height_ang": 11.64, "role": "the reference", "stands_at_eV": 0.253, "r2SCAN": {"without_the_guest": {"stacking": "cubic", "neighbours_ang": "4 C at 1.886", "bader_charge_e": 2.89}, "neighbours_ang": "3 C at 1.973, 1 C at 1.980", "move_off_the_site_ang": 0.0, "bader_charge_e": 2.4, "gap_on_a_mesh_that_misses_the_band_edges_eV": 2.11}}], "clean_fault_r2SCAN": {"energy_mJ_per_m2": -1.5, "expansion_along_the_normal_ang": 0.015, "volume_for_each_site_ang3": 10.34}, "perfect_crystal_r2SCAN": {"space_group": "F-43m (216)", "unstrained_cell_to_which_the_indices_refer": {"a_ang": 4.356, "b_ang": 4.356, "c_ang": 4.356, "alpha": 90.0, "beta": 90.0, "gamma": 90.0}, "bulk_modulus_at_fixed_shape_and_sites_GPa": 227, "unstrained_gap_eV": 1.72}, "structures_r2SCAN": {"about": "The atoms are those nearest the guest, in Å from it, with z along the fault's normal.", "cell_ang": [[9.241, -5.336, 0.0], [0.0, 10.671, 0.0], [0.0, 0.0, 25.167]], "at_a_height_of_-0.95_ang": ["Al 0.000 0.000 0.000", "C -1.616 -0.933 -0.647", "C 1.616 -0.933 -0.647", "C 0.000 1.866 -0.647", "C 0.000 0.000 1.983", "Si -1.551 -0.895 -2.497", "Si 1.551 -0.895 -2.497", "Si 0.000 1.791 -2.497", "Si 1.528 2.674 -0.002", "Si 3.080 -0.014 -0.002", "Si -1.552 -2.661 -0.002", "Si 1.552 -2.661 -0.002", "Si -3.080 -0.014 -0.002", "Si -1.528 2.674 -0.002", "Si 1.529 0.883 2.532", "Si 0.000 -1.766 2.532", "Si -1.529 0.883 2.532", "C 0.000 0.000 -3.133"], "at_the_reference": ["Al 0.000 0.000 0.000", "C 1.612 0.930 -0.657", "C -1.612 0.930 -0.657", "C 0.000 -1.861 -0.657", "C 0.000 0.000 1.980", "Si 1.551 0.896 -2.503", "Si -1.529 -0.883 2.522", "Si 1.529 -0.883 2.522", "Si 0.000 -1.791 -2.503", "Si -1.551 0.896 -2.503", "Si 1.552 2.659 -0.010", "Si 3.079 0.015 -0.010", "Si -1.527 -2.674 -0.010", "Si 1.527 -2.674 -0.010", "Si -3.079 0.015 -0.010", "Si 0.000 1.765 2.522", "Si -1.552 2.660 -0.010"]}, "run_times": ["r²SCAN relaxation of the perfect crystal, in the DFT code (2 atoms): 8 s on 8 vCPUs (AMD EPYC).", "r²SCAN relaxation of a fault, with single points of it and of the perfect crystal, in the DFT code, 2 runs (20 to 38 atoms): 52 to 78 s each on 16 vCPUs (AMD EPYC, Intel Xeon 6975P-C).", "a search of a guest's sites and forms on the learned potential PET-MAD (240 atoms): 81 s on 16 vCPUs (AMD EPYC).", "r²SCAN runs of the wide cell without a guest, in the DFT code, 2 runs (240 atoms): 20 to 117 s each on 16 vCPUs (AMD EPYC 9755).", "r²SCAN relaxation and single point of a guest at one site, in the DFT code, 6 runs (240 atoms): 114 to 239 s each on 16 vCPUs (AMD EPYC, Intel Xeon).", "HSE06 single points on r²SCAN's structures, in the DFT code (240 atoms): 1,277 s on 32 vCPUs (AMD EPYC 9755).", "PBEsol search for the perfect crystal's volume, in the DFT code (2 atoms): 3 s on 8 vCPUs (AMD EPYC).", "PBEsol single points on r²SCAN's structures, in the DFT code, 4 runs (240 atoms): 77 to 101 s each on 16 vCPUs (Intel Xeon 6975P-C, Intel Xeon Platinum 8488C)."]}